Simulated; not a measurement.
{"series": "Paramagnetic pairs with Al on a site of Zn in crystalline InGaZnO₄, with Ga and Zn ordered in rows, at the charge 0", "what_changes": "its partner (a small v is a vacancy)", "about": "These values are gathered from the members' own records, and the series may have further members that aren't given here. A pair of members is compared in the methods that have both. The methods disagree on it if two put it in opposite orders, each by more than any stated margin, and it's otherwise too close to tell if one is within that margin. Signs are counted likewise. A percentage is null where the mean size is within the margin. Agreement between methods doesn't show that they're right.", "quantities": [{"quantity": "the principal hyperfine coupling of ⁶⁹Ga, for the shell and along the axis where it's largest in HSE06, in MHz", "methods_and_checks": ["These are calculated by DFT in VASP, in HSE06, a dielectric-dependent PBE0, r²SCAN and PBEsol, all at HSE06's static structure, with no spin–orbit coupling. Even in the hybrids, a small isotropic part can be off by tens of per cent or more for that reason, as each record's tests on radicals show. Each cell has one k-point. For the same spin density a coupling goes as 1/S. Against measured couplings, HSE06's median error in size was 7% for nuclei other than transition-metal guests' own, which passed our check, and 39% for those, which missed it: d³ and d⁵ ions were too small, and the d⁷ and d⁸ ions of Co, Ni and Cu too large."], "members": [{"member": "O_i, S = 1/2", "note": "never the lowest charge", "HSE06": -69.4, "DD-PBE0": -68.9, "r²SCAN": -71.6, "PBEsol": -60.9}, {"member": "v_Zn, S = 1/2", "note": "never the lowest charge", "HSE06": -102.0, "DD-PBE0": -101.0, "r²SCAN": -102.0, "PBEsol": -87.2}], "agreement": {"margin": 1.0, "all methods": {"on_each_member's_sign": {"agree": 2, "disagree": 0}, "on_each_pair's_order": {"agree": 1, "disagree": 0}}, "DD-PBE0 against HSE06": {"on_each_member's_sign": {"agree": 2, "disagree": 0}, "on_each_pair's_order": {"agree": 1, "disagree": 0}, "mean_difference": 0.75, "mean_absolute_difference_as_percent_of_the_mean_size": 0.9, "mean_absolute_difference_in_changes_between_members_as_percent_of_their_mean_size": 1.5}, "r²SCAN against HSE06": {"on_each_member's_sign": {"agree": 2, "disagree": 0}, "on_each_pair's_order": {"agree": 1, "disagree": 0}, "mean_difference": -1.1, "mean_absolute_difference_as_percent_of_the_mean_size": 1.3, "mean_absolute_difference_in_changes_between_members_as_percent_of_their_mean_size": 6.7}, "PBEsol against HSE06": {"on_each_member's_sign": {"agree": 2, "disagree": 0}, "on_each_pair's_order": {"agree": 1, "disagree": 0}, "mean_difference": 11.7, "mean_absolute_difference_as_percent_of_the_mean_size": 13.6, "mean_absolute_difference_in_changes_between_members_as_percent_of_their_mean_size": 19.3}}}, {"quantity": "the principal hyperfine coupling of ¹¹⁵In, for the shell and along the axis where it's largest in HSE06, in MHz", "methods_and_checks": ["These are calculated by DFT in VASP, in HSE06, a dielectric-dependent PBE0, r²SCAN and PBEsol, all at HSE06's static structure, with no spin–orbit coupling. Even in the hybrids, a small isotropic part can be off by tens of per cent or more for that reason, as each record's tests on radicals show. Each cell has one k-point. For the same spin density a coupling goes as 1/S. Against measured couplings, HSE06's median error in size was 7% for nuclei other than transition-metal guests' own, which passed our check, and 39% for those, which missed it: d³ and d⁵ ions were too small, and the d⁷ and d⁸ ions of Co, Ni and Cu too large."], "members": [{"member": "O_i, S = 1/2", "note": "never the lowest charge", "HSE06": 3.46, "DD-PBE0": 3.5, "r²SCAN": 3.45, "PBEsol": 2.94}, {"member": "v_Zn, S = 1/2", "note": "never the lowest charge", "HSE06": -15.5, "DD-PBE0": -15.0, "r²SCAN": -34.2, "PBEsol": -47.6}], "agreement": {"margin": 1.0, "all methods": {"on_each_member's_sign": {"agree": 2, "disagree": 0}, "on_each_pair's_order": {"agree": 1, "disagree": 0}}, "DD-PBE0 against HSE06": {"on_each_member's_sign": {"agree": 2, "disagree": 0}, "on_each_pair's_order": {"agree": 1, "disagree": 0}, "mean_difference": 0.27, "mean_absolute_difference_as_percent_of_the_mean_size": 2.8, "mean_absolute_difference_in_changes_between_members_as_percent_of_their_mean_size": 2.4}, "r²SCAN against HSE06": {"on_each_member's_sign": {"agree": 2, "disagree": 0}, "on_each_pair's_order": {"agree": 1, "disagree": 0}, "mean_difference": -9.36, "mean_absolute_difference_as_percent_of_the_mean_size": 98.7, "mean_absolute_difference_in_changes_between_members_as_percent_of_their_mean_size": 98.6}, "PBEsol against HSE06": {"on_each_member's_sign": {"agree": 2, "disagree": 0}, "on_each_pair's_order": {"agree": 1, "disagree": 0}, "mean_difference": -16.3, "mean_absolute_difference_as_percent_of_the_mean_size": 172.0, "mean_absolute_difference_in_changes_between_members_as_percent_of_their_mean_size": 166.6}}}, {"quantity": "the principal hyperfine coupling of ¹⁷O, for the shell and along the axis where it's largest in HSE06, in MHz", "methods_and_checks": ["These are calculated by DFT in VASP, in HSE06, a dielectric-dependent PBE0, r²SCAN and PBEsol, all at HSE06's static structure, with no spin–orbit coupling. Even in the hybrids, a small isotropic part can be off by tens of per cent or more for that reason, as each record's tests on radicals show. Each cell has one k-point. For the same spin density a coupling goes as 1/S. Against measured couplings, HSE06's median error in size was 7% for nuclei other than transition-metal guests' own, which passed our check, and 39% for those, which missed it: d³ and d⁵ ions were too small, and the d⁷ and d⁸ ions of Co, Ni and Cu too large."], "members": [{"member": "O_i, S = 1/2", "note": "never the lowest charge", "HSE06": -237.0, "DD-PBE0": -236.0, "r²SCAN": -259.0, "PBEsol": -197.0}, {"member": "v_Zn, S = 1/2", "note": "never the lowest charge", "HSE06": -297.0, "DD-PBE0": -297.0, "r²SCAN": -311.0, "PBEsol": -191.0}], "agreement": {"margin": 1.0, "all methods": {"on_each_member's_sign": {"agree": 2, "disagree": 0}, "on_each_pair's_order": {"agree": 0, "disagree": 1}}, "DD-PBE0 against HSE06": {"on_each_member's_sign": {"agree": 2, "disagree": 0}, "on_each_pair's_order": {"agree": 1, "disagree": 0}, "mean_difference": 0.5, "mean_absolute_difference_as_percent_of_the_mean_size": 0.2, "mean_absolute_difference_in_changes_between_members_as_percent_of_their_mean_size": 1.7}, "r²SCAN against HSE06": {"on_each_member's_sign": {"agree": 2, "disagree": 0}, "on_each_pair's_order": {"agree": 1, "disagree": 0}, "mean_difference": -18.0, "mean_absolute_difference_as_percent_of_the_mean_size": 6.7, "mean_absolute_difference_in_changes_between_members_as_percent_of_their_mean_size": 13.3}, "PBEsol against HSE06": {"on_each_member's_sign": {"agree": 2, "disagree": 0}, "on_each_pair's_order": {"agree": 0, "disagree": 1}, "mean_difference": 73.0, "mean_absolute_difference_as_percent_of_the_mean_size": 27.3, "mean_absolute_difference_in_changes_between_members_as_percent_of_their_mean_size": 110.0}}}, {"quantity": "the principal hyperfine coupling of ⁶⁷Zn, for the shell and along the axis where it's largest in HSE06, in MHz", "methods_and_checks": ["These are calculated by DFT in VASP, in HSE06, a dielectric-dependent PBE0, r²SCAN and PBEsol, all at HSE06's static structure, with no spin–orbit coupling. Even in the hybrids, a small isotropic part can be off by tens of per cent or more for that reason, as each record's tests on radicals show. Each cell has one k-point. For the same spin density a coupling goes as 1/S. Against measured couplings, HSE06's median error in size was 7% for nuclei other than transition-metal guests' own, which passed our check, and 39% for those, which missed it: d³ and d⁵ ions were too small, and the d⁷ and d⁸ ions of Co, Ni and Cu too large."], "members": [{"member": "O_i, S = 1/2", "note": "never the lowest charge", "HSE06": -10.1, "DD-PBE0": -10.1, "r²SCAN": -11.2, "PBEsol": -7.92}, {"member": "v_Zn, S = 1/2", "note": "never the lowest charge", "HSE06": -17.4, "DD-PBE0": -17.3, "r²SCAN": -18.8, "PBEsol": -16.9}], "agreement": {"margin": 1.0, "all methods": {"on_each_member's_sign": {"agree": 2, "disagree": 0}, "on_each_pair's_order": {"agree": 1, "disagree": 0}}, "DD-PBE0 against HSE06": {"on_each_member's_sign": {"agree": 2, "disagree": 0}, "on_each_pair's_order": {"agree": 1, "disagree": 0}, "mean_difference": 0.05, "mean_absolute_difference_as_percent_of_the_mean_size": 0.4, "mean_absolute_difference_in_changes_between_members_as_percent_of_their_mean_size": 1.4}, "r²SCAN against HSE06": {"on_each_member's_sign": {"agree": 2, "disagree": 0}, "on_each_pair's_order": {"agree": 1, "disagree": 0}, "mean_difference": -1.25, "mean_absolute_difference_as_percent_of_the_mean_size": 9.1, "mean_absolute_difference_in_changes_between_members_as_percent_of_their_mean_size": 4.1}, "PBEsol against HSE06": {"on_each_member's_sign": {"agree": 2, "disagree": 0}, "on_each_pair's_order": {"agree": 1, "disagree": 0}, "mean_difference": 1.34, "mean_absolute_difference_as_percent_of_the_mean_size": 9.7, "mean_absolute_difference_in_changes_between_members_as_percent_of_their_mean_size": 23.0}}}]}